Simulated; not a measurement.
{"formula": "In2GeS4", "space_group": "Pnma", "property": "phonon spectrum", "method": {"name": "harmonic phonons by finite displacements in r²SCAN", "program": "The DFT code for the forces and phonopy 4.13 for the interpolation, with our own scripts for the force constants and sums", "known_error": "In our tests of r²SCAN on insulators without moments, the highest optical frequency at Γ, without any longitudinal shift, was typically 1.3% from the measured one (91 crystals) and the entropy at 298 K 1.2% (62), with nine in ten within about 6 and 4%, but one soft polar mode was 30% too low."}, "notes": ["The force constants are from frozen waves at 8 distinct wavevectors, on a superlattice that is at least 7 Å across.", "The LO–TO splitting is from Born charges and ε∞ found by perturbation theory with r²SCAN.", "On a superlattice under 10 Å across the displacements may be off by 5% or more, since it has few of the long waves on which they rest.", "The sums over the modes are given whether or not the crystal survives to each temperature, and leave out anharmonicity and thermal expansion.", "An instability between the calculated wavevectors could be missed, as could a weak one to a uniform strain.", "The Debye temperature is that of a Debye spectrum with the same mean frequency, and can lie far from the usual one, which rests on the sound waves.", "The dispersion's lines are in the reciprocal axes of the conventional cell, and run from Γ up to the wave that doubles the primitive cell. A point with * is interpolated, which is least sure for the lowest branches, and can make a real mode imaginary. At ζ = 0 the longitudinal modes have their shift for that direction. On a superlattice under 10 Å across, a low mode with * can be off by half or more, as one was in our test of HfVGe.", "Wavevectors q are in the reciprocal axes of the conventional cell."], "structure": {"cell": {"a": 12.707, "b": 3.891, "c": 12.839}, "sites": [["In", "4c", 0.0711, 0.25, 0.0955], ["In", "4c", 0.1247, 0.25, 0.6371], ["Ge", "4c", 0.3189, 0.25, 0.8662], ["S", "4c", 0.0889, 0.25, 0.4478], ["S", "4c", 0.265, 0.25, 0.1877], ["S", "4c", 0.3803, 0.25, 0.4741], ["S", "4c", 0.4673, 0.25, 0.7421]], "relaxed_in": "r²SCAN", "starting_structure": "a guess, made by putting other elements into another crystal's structure, and relaxing or resizing it with learned potentials"}, "values": {"has_imaginary_modes": false, "highest_frequency_cm-1": 342, "optical_frequencies_at_gamma_cm-1": [36, 42, 43, 49, 50, 51, 52, 52, 55, 55, 60, 60, 61, 62, 63, 68, 75, 78, 80, 80, 81, 81, 86, 106, 106, 110, 113, 118, 121, 125, 133, 141, 144, 172, 175, 177, 179, 180, 180, 181, 183, 188, 194, 220, 221, 222, 222, 224, 230, 236, 237, 239, 243, 245, 246, 246, 248, 250, 253, 255, 262, 273, 275, 280, 284, 295, 298, 298, 298, 300, 300, 301, 306, 313, 319, 322, 323, 329, 334, 340, 342], "frequencies_at_zone_boundary_cm-1": {"q = (0, 0, 1/2)": [24, 24, 28, 28, 39, 39, 44, 44, 52, 52, 54, 54, 60, 60, 63, 63, 65, 65, 71, 71, 75, 75, 80, 80, 83, 83, 102, 102, 111, 111, 117, 117, 136, 136, 141, 141, 177, 177, 178, 178, 181, 181, 183, 183, 191, 191, 221, 221, 225, 225, 228, 228, 238, 238, 240, 240, 248, 248, 249, 249, 254, 254, 264, 264, 273, 273, 290, 290, 297, 297, 299, 299, 299, 299, 300, 300, 319, 319, 322, 322, 337, 337, 342, 342], "q = (1/2, 0, 0)": [25, 25, 26, 26, 43, 43, 47, 47, 52, 52, 56, 56, 58, 58, 59, 59, 62, 62, 66, 66, 80, 80, 80, 80, 85, 85, 106, 106, 114, 114, 116, 116, 131, 131, 144, 144, 175, 175, 178, 178, 182, 182, 182, 182, 191, 191, 221, 221, 224, 224, 226, 226, 238, 238, 240, 240, 241, 241, 249, 249, 258, 258, 263, 263, 278, 278, 292, 292, 298, 298, 298, 298, 300, 300, 308, 308, 318, 318, 323, 323, 332, 332, 341, 341], "q = (1/2, 0, 1/2)": [33, 33, 33, 33, 36, 36, 39, 39, 57, 57, 58, 58, 59, 59, 63, 63, 64, 64, 66, 66, 75, 75, 79, 79, 80, 80, 101, 101, 114, 114, 116, 116, 138, 138, 140, 140, 174, 174, 178, 178, 183, 183, 183, 183, 191, 191, 220, 220, 220, 220, 225, 225, 240, 240, 241, 241, 248, 248, 249, 249, 255, 255, 261, 261, 283, 283, 289, 289, 298, 298, 299, 299, 299, 299, 300, 300, 319, 319, 322, 322, 338, 338, 339, 339], "q = (0, 1/2, 1/2)": [56, 56, 59, 59, 59, 59, 66, 66, 74, 74, 76, 76, 83, 83, 83, 83, 97, 97, 101, 101, 109, 109, 111, 111, 119, 119, 120, 120, 128, 128, 131, 131, 143, 143, 148, 148, 166, 166, 172, 172, 197, 197, 203, 203, 211, 211, 217, 217, 224, 224, 226, 226, 236, 236, 251, 251, 255, 255, 256, 256, 269, 269, 269, 269, 279, 279, 284, 284, 289, 289, 291, 291, 302, 302, 303, 303, 313, 313, 314, 314, 335, 335, 336, 336], "q = (0, 1/2, 0)": [57, 57, 58, 58, 60, 60, 63, 63, 74, 74, 79, 79, 81, 81, 83, 83, 97, 97, 100, 100, 110, 110, 114, 114, 118, 118, 119, 119, 130, 130, 130, 130, 143, 143, 148, 148, 166, 166, 173, 173, 199, 199, 202, 202, 211, 211, 212, 212, 227, 227, 231, 231, 243, 243, 243, 243, 252, 252, 258, 258, 268, 268, 270, 270, 278, 278, 284, 284, 290, 290, 291, 291, 301, 301, 303, 303, 313, 313, 314, 314, 335, 335, 336, 336], "q = (1/2, 1/2, 1/2)": [58, 58, 58, 58, 62, 62, 62, 62, 75, 75, 75, 75, 83, 83, 83, 83, 99, 99, 99, 99, 110, 110, 110, 110, 120, 120, 120, 120, 129, 129, 129, 129, 146, 146, 146, 146, 170, 170, 170, 170, 200, 200, 200, 200, 213, 213, 213, 213, 225, 225, 225, 225, 245, 245, 245, 245, 256, 256, 256, 256, 269, 269, 269, 269, 281, 281, 281, 281, 290, 290, 290, 290, 302, 302, 302, 302, 313, 313, 313, 313, 336, 336, 336, 336], "q = (1/2, 1/2, 0)": [58, 58, 58, 58, 62, 62, 62, 62, 75, 75, 75, 75, 83, 83, 83, 83, 99, 99, 99, 99, 111, 111, 111, 111, 119, 119, 119, 119, 130, 130, 130, 130, 145, 145, 145, 145, 170, 170, 170, 170, 199, 199, 199, 199, 211, 211, 211, 211, 232, 232, 232, 232, 241, 241, 241, 241, 256, 256, 256, 256, 269, 269, 269, 269, 281, 281, 281, 281, 291, 291, 291, 291, 302, 302, 302, 302, 314, 314, 314, 314, 336, 336, 336, 336]}, "dispersion_cm-1": {"(ζ, 0, 0)": {"ζ = 0": [0, 0, 0, 36, 42, 43, 49, 50, 51, 52, 52, 55, 55, 60, 60, 61, 62, 63, 68, 75, 78, 80, 80, 81, 81, 86, 106, 107, 110, 113, 118, 121, 126, 133, 141, 144, 172, 175, 177, 179, 180, 181, 183, 185, 188, 194, 221, 222, 222, 224, 227, 230, 236, 237, 240, 243, 245, 245, 246, 248, 250, 255, 262, 273, 275, 280, 283, 295, 298, 298, 298, 300, 300, 301, 306, 309, 319, 320, 322, 323, 329, 334, 340, 342], "ζ = 1/4*": [13, 14, 22, 34, 37, 47, 47, 48, 51, 54, 54, 55, 58, 59, 60, 61, 62, 62, 63, 74, 76, 80, 81, 82, 82, 86, 106, 106, 111, 113, 117, 119, 128, 132, 142, 144, 173, 177, 177, 178, 179, 182, 183, 185, 189, 193, 221, 221, 223, 225, 226, 228, 237, 239, 239, 240, 243, 243, 248, 249, 253, 257, 261, 269, 276, 280, 286, 296, 296, 298, 298, 299, 300, 301, 307, 309, 319, 319, 323, 323, 330, 334, 340, 342], "ζ = 1/2": [25, 25, 26, 26, 43, 43, 47, 47, 52, 52, 56, 56, 58, 58, 59, 59, 62, 62, 66, 66, 80, 80, 80, 80, 85, 85, 106, 106, 114, 114, 116, 116, 131, 131, 144, 144, 175, 175, 178, 178, 182, 182, 182, 182, 191, 191, 221, 221, 224, 224, 226, 226, 238, 238, 240, 240, 241, 241, 249, 249, 258, 258, 263, 263, 278, 278, 292, 292, 298, 298, 298, 298, 300, 300, 308, 308, 318, 318, 323, 323, 332, 332, 341, 341]}, "(0, ζ, 0)": {"ζ = 0": [0, 0, 0, 36, 42, 43, 49, 50, 51, 52, 52, 55, 55, 60, 61, 61, 62, 63, 68, 75, 78, 80, 80, 81, 81, 86, 106, 106, 110, 113, 118, 121, 125, 133, 141, 144, 172, 175, 179, 180, 180, 181, 183, 186, 194, 208, 220, 221, 222, 224, 230, 236, 237, 239, 243, 245, 245, 246, 248, 250, 253, 255, 262, 266, 273, 275, 280, 284, 295, 298, 298, 298, 300, 301, 306, 313, 319, 322, 323, 329, 330, 334, 340, 342], "ζ = 1/4*": [42, 42, 44, 51, 52, 55, 61, 62, 62, 64, 65, 66, 70, 71, 82, 85, 87, 87, 91, 94, 96, 100, 101, 102, 103, 107, 109, 110, 117, 120, 128, 129, 137, 137, 137, 141, 163, 171, 173, 176, 202, 202, 202, 205, 211, 212, 213, 215, 220, 223, 228, 230, 241, 242, 243, 244, 247, 251, 254, 258, 258, 259, 262, 274, 275, 278, 279, 286, 287, 293, 293, 296, 296, 303, 303, 307, 320, 322, 322, 324, 327, 328, 328, 332], "ζ = 1/2": [57, 57, 58, 58, 60, 60, 63, 63, 74, 74, 79, 79, 81, 81, 83, 83, 97, 97, 100, 100, 110, 110, 114, 114, 118, 118, 119, 119, 130, 130, 130, 130, 143, 143, 148, 148, 166, 166, 173, 173, 199, 199, 202, 202, 211, 211, 212, 212, 227, 227, 231, 231, 243, 243, 243, 243, 252, 252, 258, 258, 268, 268, 270, 270, 278, 278, 284, 284, 290, 290, 291, 291, 301, 301, 303, 303, 313, 313, 314, 314, 335, 335, 336, 336]}, "(0, 0, ζ)": {"ζ = 0": [0, 0, 0, 36, 42, 43, 49, 50, 51, 52, 52, 55, 55, 60, 60, 61, 62, 63, 68, 75, 78, 80, 81, 81, 83, 86, 106, 106, 110, 113, 118, 121, 125, 134, 141, 144, 175, 177, 179, 180, 180, 181, 181, 183, 188, 194, 220, 221, 222, 224, 230, 236, 237, 239, 241, 243, 245, 245, 248, 250, 253, 255, 259, 262, 275, 280, 284, 292, 295, 298, 298, 298, 300, 300, 301, 306, 313, 319, 322, 324, 334, 340, 341, 342], "ζ = 1/4*": [13, 15, 27, 35, 36, 39, 44, 46, 48, 53, 54, 59, 59, 61, 61, 62, 63, 65, 71, 74, 74, 79, 80, 81, 82, 83, 101, 106, 111, 115, 115, 118, 131, 135, 141, 143, 176, 177, 178, 179, 180, 181, 182, 183, 189, 193, 221, 221, 222, 225, 228, 234, 237, 238, 239, 242, 246, 248, 248, 250, 253, 256, 258, 266, 271, 279, 286, 292, 296, 297, 298, 298, 300, 300, 300, 303, 316, 320, 321, 324, 335, 339, 341, 342], "ζ = 1/2": [24, 24, 28, 28, 39, 39, 44, 44, 52, 52, 54, 54, 60, 60, 63, 63, 65, 65, 71, 71, 75, 75, 80, 80, 83, 83, 102, 102, 111, 111, 117, 117, 136, 136, 141, 141, 177, 177, 178, 178, 181, 181, 183, 183, 191, 191, 221, 221, 225, 225, 228, 228, 238, 238, 240, 240, 248, 248, 249, 249, 254, 254, 264, 264, 273, 273, 290, 290, 297, 297, 299, 299, 299, 299, 300, 300, 319, 319, 322, 322, 337, 337, 342, 342]}}, "density_of_states": {"bin_width_cm-1": 20, "percent_of_modes": [0, 2, 7, 10, 7, 8, 5, 2, 5, 3, 6, 7, 9, 6, 8, 7, 6, 0]}, "mean_frequency_cm-1": 185, "mean_frequency_by_element_cm-1": {"In": 116, "Ge": 126, "S": 234}, "debye_temperature_of_the_mean_frequency_K": 355, "widest_gap_cm-1": 13, "branch_groups": [{"branches": 36, "range_cm-1": [0, 149], "kinetic_energy_percent": {"In": 53, "Ge": 27, "S": 20}}, {"branches": 48, "range_cm-1": [162, 342], "kinetic_energy_percent": {"S": 85}}], "zero_point_energy_meV_per_atom": 34.4, "vibrational_free_energy_meV_per_atom": {"50 K": 34, "100 K": 29, "200 K": 10, "298 K": -19, "600 K": -151, "1000 K": -386}, "vibrational_entropy_J_per_K_mol_atoms": {"50 K": 4.3, "100 K": 11.7, "200 K": 24.2, "298 K": 33.1, "600 K": 49.8, "1000 K": 62.4}, "isochoric_heat_capacity_J_per_K_mol_atoms": {"50 K": 7.2, "100 K": 14.5, "200 K": 21.1, "298 K": 23.0, "600 K": 24.4, "1000 K": 24.8}, "isochoric_specific_heat_at_298_K_J_per_g_K": 0.374, "mean_on_site_force_constant_N_per_m": {"In": 130, "Ge": 87, "S": 114}, "rms_displacement_along_one_axis_at_298_K_Å": {"In": 0.114, "Ge": 0.121, "S": 0.109}, "rms_displacement_along_one_axis_at_0_K_Å": {"In": 0.042, "Ge": 0.049, "S": 0.053}, "rms_displacement_by_axis_at_298_K_Å": {"In": {"a": 0.125, "b": 0.101, "c": 0.116}, "Ge": {"a": 0.118, "b": 0.126, "c": 0.119}, "S": {"a": 0.114, "b": 0.102, "c": 0.111}}}, "ground_state": {"method": "r²SCAN", "program": "dft", "energy_above_hull_meV_per_atom": 43, "magnetic_order": "none"}, "notes_on_the_results": {"notes": ["The optical frequencies at Γ are without the shift of the longitudinal modes, which takes none above the highest.", "The zone's boundary is listed only where a wave doubles the cell. The softest mode there has 56% of its kinetic energy on In, 28% on S and 16% on Ge, and moves the atoms mostly along a. In moves furthest.", "The remaining notes are on the crystal's structure and ground state.", "At its size, the gap in r²SCAN is typically 20 to 40% too narrow, by our tests, and can be under half the real one."]}, "run_times": {"this_property": ["r²SCAN single point, 115 runs: from 29 s (28 atoms, 96 k-points) to 3.7 min (56 atoms, 48 k-points) on 16 vCPUs, summing to 3.1 h.", "r²SCAN DFPT permittivity and Born charges with their ground state (28 atoms, 40 k-points, 176-point k-mesh for the density and further k-points of its own for the field's response): 5.2 min on 16 vCPUs (AMD EPYC).", "phonopy, phonon spectrum and thermal properties from given force constants (28 atoms): 6 s on 4 vCPUs (AMD EPYC).", "phonopy, phonon density of states from given force constants (28 atoms): 3 s on 4 vCPUs (AMD EPYC).", "phonopy, phonon dispersion from given force constants (28 atoms): 2 s on 4 vCPUs (AMD EPYC).", "Together these used 51 vCPU-hours."]}}